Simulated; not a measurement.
{"what": "One Ar atom of 15 eV hits bare W(110), after adding 14.2 F per nm², along the normal, as an ion from a plasma would", "aimed_at": "a point 0.1 Å from the middle of the widest gap between the top atoms", "series": "Other records change one of the energy, the projectile, the angle, the aim and the surface.", "method": "Born–Oppenheimer dynamics on r²SCAN forces from plane-wave PAW DFT in VASP, at a cutoff of 400 eV, with the PAW files W_sv_GW, F_GW_new and Ar_GW, the Γ point, Gaussian smearing of 0.2 eV and no dipole correction. Our script moved the atoms by velocity Verlet, with a varying time step. The slab was relaxed in r²SCAN, to forces of 0.04 eV/Å, and starts at rest, with no thermal or zero-point motion. The Ar arrives as a neutral atom with 15 eV far from the surface, and stands for an ion that has been neutralised on its way in. The atoms at the slab's back are on weak springs, with friction and a mass of at least 16 daltons, so that they take up the shock as a deep solid would. Atoms over 5.4 Å to the side of the first contact have a weaker friction, which takes up what would have spread sideways, unless the projectile has touched them or they're off their sites. Spin-polarised states are tried as atoms come loose, but only for H and for those with two or more unpaired electrons when free, and not always for fast ones, which can be taken out from 1 Å beyond a bond's length. If a trial's state is lower, and the atom or group that gains the moment is loose, that gets the difference back as motion, having been pulled back by too high a state. Otherwise the difference is lost. Whatever comes clear of the slab is taken out of the cell, and its energy is corrected for the rest of its way by calculating it and the slab apart. The run ends 60 fs after the last atom had 1 eV or was on its way out, or at a limit of time or steps. It goes on for up to 510 fs after the hardest collision while a halogen, or a projectile heavier than He, is driven in and most of the energy is potential, since it may then rebound. If a bond has changed, an atom other than H is over 2 Å from its place, or the slab has gained or lost an atom, it's then relaxed with its back held, which is a sudden quench.", "surface": "The slab was cut from the bulk crystal, with 5 atomic layers. The lowest 2 are held at the bulk's places. The modified layer is the lowest of 24,953 structures that a search on learned potentials tried, of which r²SCAN+rVV10 in our DFT code relaxed and ranked the best. It needn't be the form that a plasma leaves. For this impact it was repeated sideways, to 2.17 times the area. The cell is W₁₃₀F₂₆, over 184 Å², and 10.6 Å thick. Here only 26 atoms count as its back, and the rest are free. Before the impact, as judged by distance, 26 of the cell's 26 F atoms are already bonded to the host.", "known_errors": "This is one trajectory, and no yield or mean. The first collision changes smoothly with the aim and the energy, but what leaves and what damage stays can change wholly with a shift of a few tenths of an Å, as a real surface's vibrations would bring. The surface is undamaged, where one under a plasma is soon disordered. The electrons stay in their ground state, so an ion's neutralisation energy and any heating of the electrons are left out. Along the part of its path that lies no more than 1 Å outside the slab, Lindhard and Scharff's formula puts the projectile's loss to them at 1.3 eV (8% of its energy), which is only a rough guide for so slow an atom. The usual cells' sizes and frictions were tested with the learned potential NEP89 and a ZBL repulsion, on 780 impacts of Ar at 25 to 75 eV on 13 surfaces, against cells of about 800 to 1,500 atoms, which for the amorphous ones were wider but no deeper. The projectile's fate was the same in 97%, and the energy that it kept differed by a mean 0.4% of the impact's. Where either cell lost an atom off its top, both lost as many in about 70%. The counts of broken bonds differed by 28% of their mean. This sort of impact hasn't been checked against measurements.", "depths": "Depths count down from the host's top, which is the highest atom of its own elements in the slab at rest, outside any loose molecule, and are negative above that. Bonds are judged by distance.", "first_atoms_near_the_line_of_flight_in_r²SCAN": [{"atom": "F", "depth_Å": -1.58, "off_the_line_by_Å": 1.92, "bonded_to": "2 W", "its_shortest_bond_Å": 2.06, "Bader_charge_e": -0.68}, {"atom": "F", "depth_Å": -1.25, "off_the_line_by_Å": 1.74, "bonded_to": "3 W", "its_shortest_bond_Å": 2.08, "Bader_charge_e": -0.71}, {"atom": "F", "depth_Å": -1.26, "off_the_line_by_Å": 2.0, "bonded_to": "3 W", "its_shortest_bond_Å": 2.09, "Bader_charge_e": -0.71}, {"atom": "W", "depth_Å": 0.23, "off_the_line_by_Å": 0.65, "bonded_to": "10 W and 2 F", "its_shortest_bond_Å": 2.09, "Bader_charge_e": 0.52}], "outcome_in_r²SCAN": "The Ar is reflected, and keeps 5.17 eV (34.4% of its energy). Nothing else leaves within 180 fs. Once relaxed, atoms of the slab that have moved by over 1 Å: 1 F (it began 1.6 Å above the host's top). The furthest move is 1.08 Å. Bonds between its remaining atoms that are broken: 1 W–F. New ones: 1 W–F (2.18 Å).", "the_trajectory_in_r²SCAN": {"fs": 180, "steps": 74, "the_projectile's_greatest_depth_Å": -1.4, "its_closest_approaches_Å": {"F": 2.03, "W": 1.84}, "what_came_clear": [{"what": "Ar", "through": "the top", "clear_after_fs": 119, "kinetic_energy_far_away_eV": 5.17, "degrees_from_the_normal": 11, "turned_by_degrees": 169, "cost_of_the_rest_of_its_way_when_taken_out_eV": 0.02}], "greatest_kinetic_energy_of_one_of_the_slab's_atoms_eV": {"W": {"in_the_trajectory": 2.6, "from_a_head-on_collision_of_two_free_atoms": 8.8}, "F": {"in_the_trajectory": 1.63, "from_a_head-on_collision_of_two_free_atoms": 13.11}}, "where_the_energy_is_at_the_end_eV": {"the_motion_of_all_that_left": 5.17, "the_motion_of_all_that_stayed": 3.85, "potential_energy": 5.39, "taken_up_by_friction": 0.55, "lost_by_the_total's_error": 0.04}, "some_steps": {"columns": ["fs", "the projectile's depth, Å", "its kinetic energy, eV", "its nearest atom, Å", "the slab's kinetic energy, eV", "the potential energy, eV"], "rows": [[1.3, -4.22, 15.02, "F 3.26", 0.0, -0.03], [8.9, -3.57, 14.87, "F 2.77", 0.0, 0.07], [16.6, -2.93, 13.98, "F 2.36", 0.02, 0.92], [24.4, -2.32, 11.1, "F 2.09", 0.42, 3.41], [35.0, -1.65, 5.08, "W 2.00", 2.78, 7.03], [41.5, -1.42, 1.02, "W 1.84", 3.73, 10.2], [55.1, -1.61, 3.23, "W 2.30", 4.92, 6.76], [69.2, -2.17, 4.46, "F 2.36", 4.89, 5.58], [82.9, -2.81, 4.95, "F 2.63", 3.91, 6.08], [96.1, -3.45, 5.15, "F 2.96", 3.87, 5.9], [109.1, -4.08, 5.19, "F 3.31", 4.03, 5.65], [150.1, null, null, null, 3.91, 5.55]]}}, "the_hardest_collision": {"about": "The step with the greatest force on the projectile, before anything had left. Its potential energy counts from the slab at rest and the projectile far away, and is a single point in each method on r²SCAN's structures. ", "fs": 41.5, "depth_Å": -1.42, "nearest_atom": "W", "distance_Å": 1.84, "r²SCAN_force_eV_per_Å": 25.3, "the_projectile's_kinetic_energy_eV": 1.02, "potential_energy_eV": {"r²SCAN": 10.2, "r²SCAN+rVV10": 9.92, "PBEsol": 9.53, "RPBE": 11.48}, "the_methods'_spread": "1.95 eV, which is 13% of the impact's energy"}, "afterwards": {"about": "The slab was relaxed in r²SCAN to forces of 0.05 eV/Å, which can leave a few tenths of an eV of strain. The lasting energy is that of this slab, and of each atom or group that was taken out, relaxed and at rest, over the untouched slab's and the free projectile's. The other methods' are single points on r²SCAN's structures. One k-point couples the damage to its periodic images, so each method's value includes -0.07 eV, by which a shifted 2×2 mesh changes r²SCAN's on the same structures.", "lasting_energy_eV (negative is downhill)": {"r²SCAN": 0.64, "r²SCAN+rVV10": 0.6, "PBEsol": 0.48, "RPBE": 0.48}, "methods_on_its_sign": "they agree", "starting_places_with_no_like_atom_within_1_Å": "1 F", "the_furthest_moves_of_over_1_Å": ["F from 3.88 2.15 1.58 to 4.86 2.59 1.58"]}, "starting_structure": {"about": "36 atoms at and beneath the first contact, relaxed in r²SCAN. All places are in Cartesian Å, with x and y from the aim, and z from the host's top. The line of flight crosses x = y = 0 at z = 0.00.", "cell": [[-2.86, 13.48, 0.0], [-11.915, -8.088, 0.0], [0.0, 0.0, 24.6]], "atoms": ["F -1.83 -0.56 1.58", "F -1.35 2.15 1.58", "F 3.41 -0.56 1.58", "F -2.30 -3.24 1.58", "F 2.93 -3.25 1.58", "F 3.88 2.15 1.58", "F 0.96 -1.75 1.26", "F 1.91 3.64 1.26", "F 0.49 -4.44 1.26", "F -4.29 -1.75 1.27", "F -3.34 3.64 1.27", "F 1.46 0.94 1.25", "F -3.78 0.94 1.26", "W -1.68 0.86 0.00", "W -2.16 -1.83 0.00", "W 3.08 -1.84 0.00", "W 3.56 0.87 0.00", "W -1.21 3.56 0.00", "W 0.54 -0.35 -0.23", "W 0.07 -3.05 -0.23", "W -4.70 -0.35 -0.23", "W -4.22 2.34 -0.23", "W 1.02 2.34 -0.23", "W 2.02 0.26 -2.28", "W 1.54 -2.43 -2.28", "W -3.22 0.26 -2.28", "W 2.49 2.96 -2.28", "W -2.75 2.96 -2.28", "W -3.70 -2.43 -2.28", "W -0.87 -1.05 -2.35", "W -0.40 1.64 -2.35", "W -1.35 -3.75 -2.35", "W 0.08 4.34 -2.35", "W 4.37 -1.05 -2.35", "W 0.58 -0.39 -4.55", "W -1.81 0.97 -4.57"]}, "run_times": ["r²SCAN relaxation in VASP (156 atoms): 6,929 s on 32 vCPUs (AMD EPYC).", "single points of a free atom or molecule in VASP, in several spin states (r²SCAN) (1 atoms): 32 s on 16 vCPUs (AMD EPYC).", "a leg of a r²SCAN trajectory in VASP, 2 runs (157 atoms): 7,106 to 12,440 s each on 32 vCPUs (AMD EPYC).", "single points in VASP (r²SCAN, r²SCAN+rVV10, PBEsol, RPBE), 3 runs (156 to 157 atoms): 2,459 to 2,631 s each on 32 vCPUs (AMD EPYC, Intel Xeon).", "single points of a free atom or molecule in VASP, in several spin states (r²SCAN, r²SCAN+rVV10, PBEsol, RPBE) (1 atoms): 54 s on 16 vCPUs (AMD EPYC).", "r²SCAN relaxation in VASP, after an impact (156 atoms): 8,999 s on 32 vCPUs (AMD EPYC).", "single point in VASP (r²SCAN), 2 runs (156 atoms): 4,793 to 5,648 s each on 32 vCPUs (AMD EPYC, Intel Xeon).", "r²SCAN single point in VASP, with Bader's charges by critic2 (156 atoms): 2,187 s on 32 vCPUs (Intel Xeon)."]}